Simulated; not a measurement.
{"series": "Adsorption of compounds of Zr on fluorinated monoclinic HfO₂(-111), with 18.3 F per nm²", "what_changes": "the ligands", "about": "These values are gathered from the members' own records, and the series may have further members that aren't given here. A pair of members is compared in the methods that have both. The methods disagree on it if two put it in opposite orders, each by more than any stated margin, and it's otherwise too close to tell if one is within that margin. Signs are counted likewise. A percentage is null where the mean size is within the margin. Agreement between methods doesn't show that they're right.", "quantities": [{"quantity": "adsorption energy, in eV", "methods_and_checks": ["Plane-wave PAW DFT, with one adsorbate in a periodic slab's cell. A learned potential proposed the poses, r²SCAN+rVV10 relaxed the best, and the other functionals took its lowest structure, which they relaxed again on metals and left as it was elsewhere, so another form may be lower in them. Each value is for the lowest structure found in which the adsorbate stays whole, counted from the clean slab and the free adsorbate, and is negative for binding. A member that reacted in every start, or in effect in its lowest structure, is missing. Reactions weren't searched for and no barrier was calculated, so a member with no remark on a lower product may be only metastable too. Members can also differ in their cell, as each one's coverage shows, and unlike surfaces in their slab's thickness and in how fully they're ended."], "members": [{"member": "ZrCl4", "note": "0.8 per nm²; Cl bonded to the surface's Hf at 2.49 Å, with 1 Zr–Cl bond much stretched, with 1 Hf–F bond of the slab opened; counted from a metastable form of the clean slab; its class is unchecked against measurements; its own record has a doubt", "r²SCAN+rVV10": -1.06, "rev-vdW-DF2": -0.66, "RPBE-D3": -0.3, "HSE06-D3": -1.15, "ωB97M-V": -1.17}, {"member": "Zr(NMe2)4", "note": "0.8 per nm²; N bonded to the surface's Hf at 2.19 Å, with 2 Hf–O and 2 Hf–F bonds of the slab opened; counted from a metastable form of the clean slab; its class is unchecked against measurements", "r²SCAN+rVV10": -2.81, "rev-vdW-DF2": -2.25, "RPBE-D3": -2.1, "HSE06-D3": -2.76, "ωB97M-V": -2.93}, {"member": "ZrCp(NMe2)3", "note": "0.8 per nm²; N bonded to the surface's Hf at 2.15 Å, with 1 Zr–N bond much stretched, with 3 Hf–O and 2 Hf–F bonds of the slab opened; counted from a metastable form of the clean slab; its class is unchecked against measurements; its own record has a doubt", "r²SCAN+rVV10": -1.94, "rev-vdW-DF2": -1.75, "RPBE-D3": -2.06, "HSE06-D3": -2.08, "ωB97M-V": -2.1}], "agreement": {"margin": 0.05, "all methods": {"on_each_member's_sign": {"agree": 3, "disagree": 0}, "on_each_pair's_order": {"agree": 2, "disagree": 0, "too_close_to_tell": 1}}, "rev-vdW-DF2 against r²SCAN+rVV10": {"on_each_member's_sign": {"agree": 3, "disagree": 0}, "on_each_pair's_order": {"agree": 3, "disagree": 0}, "mean_difference": 0.383, "mean_absolute_difference_as_percent_of_the_mean_size": 19.8, "mean_absolute_difference_in_changes_between_members_as_percent_of_their_mean_size": 21.1}, "RPBE-D3 against r²SCAN+rVV10": {"on_each_member's_sign": {"agree": 3, "disagree": 0}, "on_each_pair's_order": {"agree": 2, "disagree": 0, "too_close_to_tell": 1}, "mean_difference": 0.45, "mean_absolute_difference_as_percent_of_the_mean_size": 27.4, "mean_absolute_difference_in_changes_between_members_as_percent_of_their_mean_size": 50.3}, "HSE06-D3 against r²SCAN+rVV10": {"on_each_member's_sign": {"agree": 3, "disagree": 0}, "on_each_pair's_order": {"agree": 3, "disagree": 0}, "mean_difference": -0.06, "mean_absolute_difference_as_percent_of_the_mean_size": 4.8, "mean_absolute_difference_in_changes_between_members_as_percent_of_their_mean_size": 10.9}, "ωB97M-V against r²SCAN+rVV10": {"on_each_member's_sign": {"agree": 3, "disagree": 0}, "on_each_pair's_order": {"agree": 3, "disagree": 0}, "mean_difference": -0.13, "mean_absolute_difference_as_percent_of_the_mean_size": 6.7, "mean_absolute_difference_in_changes_between_members_as_percent_of_their_mean_size": 2.9}}}]}